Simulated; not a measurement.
{"property": "structure and energy of a dislocation's core", "host": "ZnTe", "host_structure": "zinc-blende", "dislocation": "30° Shockley partial", "burgers_vector": "1/6⟨112⟩, 2.50 Å long", "line": "⟨110⟩", "glide_plane": "{111}", "form": "glide set, unreconstructed", "series": "The 30° Shockley partial by host and by form, and the dislocations of ZnTe.", "cell": "A periodic cell of 288 atoms, 8.6 Å long along the line, has two straight dislocations of opposite sign, joined by a ribbon of intrinsic stacking fault. Each lies 20 Å from the nearest other, and the cell was strained to cancel its mean stress, except along the line. The two cores are chemically unlike, and can carry opposite charges, which shifts each one's electrostatic potential.", "method": "Plane-wave PAW DFT, at 0 K, with no vibrations or spin–orbit coupling. Every run has a cutoff of 330 eV (the middle of its fade, and below the program's default for many elements), with the DFT code's larger frozen core for Te, and Gaussian smearing of 0.01 eV. r²SCAN relaxed the structures, at its own lattice. The values in HSE06 and a dielectric-dependent r²SCAN hybrid (12.7% exact exchange, which is 1/ε∞ in r²SCAN) are single points on those. Each supercell's energy follows the DFT code's search for lower electronic states, magnetic ones included. Forces are under 0.005 eV/Å on a 1×1×2 k-mesh that is shifted by a quarter step. The final energies and bands are on Γ-centred meshes, of 1×1×6 in r²SCAN, and 1×1×4 in HSE06 and the dielectric-dependent r²SCAN hybrid.", "search": "Classical potentials, fitted to other crystals of this sort or to this one, relaxed 693 starts from elasticity, some after heating. DFT relaxed 3 of their low or well-known forms. The learned potential PET-MAD then relaxed 480 random leaps from the lowest, and DFT relaxed 3 of its other forms. Only neutral, stoichiometric cells of this period were tried.", "definition": "Energies are for each Å of one dislocation, as the mean of the two. The excess is over the same atoms in the perfect crystal, and depends on this cell. The core's energy is that less the array's anisotropic elastic energy and the fault's, such that a lone dipole of width d along x has 2 E_core + 2 K ln(d/b) + γd. So it depends on the choice of b as the core's radius. The excess volume is the cell's over the crystal's for the same atoms, at the crystal's length along the line. Forms are compared by the core's energy, with r²SCAN's elastic and fault energies in every method.", "known_errors": "This kind of calculation missed its check against measurements. Only 4 of 11 HSE06 level depths were within a factor of 1.5 (median error 61%), and those of partials in CdTe, ZnSe and GaN, which charge each other in these cells, were 680–850% too deep. r²SCAN matched 9 of 11 imaged forms, no better than guessing, missing AlN's edge and GaN's mixed core. Two spacings in CdTe were 1% and 11% too wide. Energies and bond lengths are unchecked. For the lowest forms of 12 partials and Lomer dislocations, a cell with 1.8 times the atoms changed the core's energy by 0.005 eV/Å (2%) on average, and the array's HSE06 gap by 0.05 eV (5%). Split and metallic cores can change several times as much. In 19 random cases, twice as many leaps from another seed found a lower form twice, by up to 0.015 eV/Å (4%), and once missed the first search's, by 0.07 eV/Å (12%). In 58 tests of r²SCAN, PBEsol and RPBE on small cells, these settings gave forces within 0.5% of those at 600 eV with the default cores.", "excess_energy_eV_per_ang": {"r²SCAN": 0.286, "HSE06": 0.275, "dielectric-dependent r²SCAN hybrid": 0.292}, "in_r²SCAN": {"core_energy_eV_per_ang": 0.124, "elastic_energy_eV_per_ang": 0.145, "prefactor_K_eV_per_ang": 0.082, "fault_energy_mJ_per_m2": 22, "excess_volume_ang3_per_ang": 1.9, "crystal": {"lattice_ang": {"a": 6.115}, "stiffness_GPa": {"C11": 72, "C12": 39, "C44": 34}}}, "forms": {"energy_over_r²SCAN's_lowest_form_eV_per_ang": {"Zn core: glide set, unreconstructed; Te core: a bonding that the learned potential proposed": {"r²SCAN": 0.0, "HSE06": 0.0, "dielectric-dependent r²SCAN hybrid": 0.0}, "glide set, unreconstructed": {"r²SCAN": 0.004, "HSE06": 0.003, "dielectric-dependent r²SCAN hybrid": 0.003}, "Te core: shuffle set, without the glide set's core column; Zn core: another bonding, which relaxed from the start 'shuffle set, without the glide set's core column'": {"r²SCAN": 0.253, "HSE06": 0.278, "dielectric-dependent r²SCAN hybrid": 0.28}}, "agreement": "No method puts another form more than 0.005 eV/Å below r²SCAN's lowest.", "starts_that_gave_no_form_of_their_own": {"glide set, with its core atoms paired along the line": "It became like the form: glide set, unreconstructed."}}, "Kohn_Sham_levels": {"about": "In eV above the perfect crystal's valence edge, as the potential at the atoms farthest from the cores places it, and at the mesh's k-points. They include the shifts from the array's strain and its fault. Where has_gap is false, bands overlap or are partly filled. bands has up to four filled and four empty ones that reach into the gap (in a magnetic cell each is one spin's), each as its lowest and highest level, its filling, and at its end nearest mid-gap its shares within 2.3 bonds of the Zn core and the Te core (where an even spread gives 0.11).", "r²SCAN": {"crystal's_gap": 1.8, "highest_filled_level": 0.58, "lowest_empty_level": 1.64, "has_gap": true}, "HSE06": {"crystal's_gap": 2.24, "highest_filled_level": 0.64, "lowest_empty_level": 2.08, "has_gap": true, "bands": [[-0.09, 0.11, 1.0, 0.01, 0.39], [-0.08, 0.14, 1.0, 0.03, 0.4], [0.13, 0.32, 1.0, 0.01, 0.63], [0.13, 0.64, 1.0, 0.0, 0.94], [2.08, 2.85, 0.0, 0.88, 0.0], [2.14, 2.85, 0.0, 0.26, 0.06]]}, "dielectric-dependent r²SCAN hybrid": {"crystal's_gap": 2.5, "highest_filled_level": 0.63, "lowest_empty_level": 2.25, "has_gap": true}}, "structure_in_r²SCAN": {"about": "z is along the line, and y normal to {111}. The atoms nearest to a core are given as element, x, y and z in Å from its middle, and Löwdin charge in e (less the cell's mean). Atoms count as bonded within 1.2 times the crystal's bond, and like ones that share no unlike neighbour within 1.22 times their covalent radii's sum and 1.4 bonds (1.5 if both lack a neighbour). A core is named after the element of most of its oddly bonded atoms.", "cell_ang": [[23.22, -21.22, 1.09], [21.84, 21.22, -1.23], [0.0, 0.0, 8.65]], "Zn core": {"period_ang": 4.32, "in_8.65_ang_of_line": {"rings_of_3_4_5_or_7_atoms": {}, "atoms_without_their_four_usual_neighbours": {"Zn bonded to 3 Te": 2}}, "shortest_and_longest_bonds_ang": {"Zn–Te": [2.56, 2.72]}, "least_and_greatest_bond_angle_deg": [94, 125], "least_and_greatest_Voronoi_volume_percent_over_the_crystal's": [-2.4, 15.0], "atoms": ["Zn 0.02 0.17 6.01 1.00", "Zn 0.02 0.17 1.69 1.00", "Te -2.18 -1.00 2.27 -1.05", "Te -2.18 -1.00 6.60 -1.05", "Te 2.21 -1.02 5.42 -1.05", "Te 2.21 -1.02 1.10 -1.05", "Te 0.02 2.73 6.06 -1.06", "Te 0.02 2.73 1.73 -1.06", "Zn -3.48 -0.05 0.08 1.04", "Zn -3.48 -0.05 4.40 1.04", "Zn 3.51 -0.06 7.61 1.04", "Zn 3.51 -0.06 3.28 1.04", "Zn -1.28 3.57 8.24 1.05", "Zn -1.28 3.57 3.92 1.05", "Zn -1.90 -3.68 2.55 1.04", "Zn -1.90 -3.68 6.87 1.04", "Zn 1.98 -3.71 5.13 1.04", "Zn 1.98 -3.71 0.81 1.04", "Zn 2.53 3.54 1.47 1.05", "Zn 2.53 3.54 5.80 1.05", "Te -3.67 2.56 4.13 -1.05", "Te -3.67 2.56 8.45 -1.05", "Te 3.69 2.56 7.93 -1.05", "Te 3.69 2.56 3.61 -1.05", "Te -0.56 -4.48 0.44 -1.04", "Te -0.56 -4.48 4.76 -1.04"]}, "Te core": {"period_ang": 4.32, "in_8.65_ang_of_line": {"rings_of_3_4_5_or_7_atoms": {}, "atoms_without_their_four_usual_neighbours": {"Te bonded to 3 Zn": 2}}, "shortest_and_longest_bonds_ang": {"Zn–Te": [2.56, 2.81]}, "least_and_greatest_bond_angle_deg": [85, 134], "least_and_greatest_Voronoi_volume_percent_over_the_crystal's": [-2.5, 10.7], "atoms": ["Te 0.39 -0.33 4.14 -1.04", "Te 0.39 -0.33 8.47 -1.04", "Zn -1.66 0.63 1.07 1.04", "Zn -1.66 0.63 5.39 1.04", "Zn 2.75 0.64 4.39 1.05", "Zn 2.75 0.64 0.06 1.05", "Zn 0.52 -2.82 4.79 1.05", "Zn 0.52 -2.82 0.47 1.05", "Te -3.11 -0.17 7.44 -1.03", "Te -3.11 -0.17 3.12 -1.03", "Te -1.41 3.30 1.40 -1.04", "Te -1.41 3.30 5.72 -1.04", "Te 4.07 -0.19 6.54 -1.04", "Te 4.07 -0.19 2.22 -1.04", "Te 2.48 3.28 8.23 -1.04", "Te 2.48 3.28 3.91 -1.04", "Te 1.75 -3.78 2.59 -1.04", "Te 1.75 -3.78 6.91 -1.04", "Te -1.97 -3.74 5.04 -1.06", "Te -1.97 -3.74 0.72 -1.06", "Zn -3.17 -2.80 2.91 1.05", "Zn -3.17 -2.80 7.24 1.05", "Zn 1.14 4.12 1.68 1.04", "Zn 1.14 4.12 6.01 1.04", "Zn -2.68 4.18 7.87 1.04", "Zn -2.68 4.18 3.54 1.04"]}}, "run_times": ["r²SCAN relaxations of a clean dipole's atoms and cell, in the DFT code, 3 runs (284 to 288 atoms): 42 to 235 s each on one H200.", "r²SCAN single point of a clean dipole, with a search for lower electronic states, in the DFT code (288 atoms): 30 s on one H200.", "HSE06 single point of a clean dipole, with a search for lower electronic states, in the DFT code (288 atoms): 54 s on one H200.", "dielectric-dependent r²SCAN hybrid single point of a clean dipole, with a search for lower electronic states, in the DFT code (288 atoms): 82 s on one H100.", "r²SCAN relaxations of the stacking fault alone, in the DFT code (12 atoms): 91 s on 8 vCPUs (AMD EPYC).", "a search for other forms of the cores, with the learned potential PET-MAD, 3 runs (284 to 288 atoms): 324 to 595 s each on 16 vCPUs (AMD EPYC).", "r²SCAN single point of the perfect supercell, with a search for lower electronic states, in the DFT code (288 atoms): 27 s on one H200.", "HSE06 single point of the perfect supercell, with a search for lower electronic states, in the DFT code (288 atoms): 41 s on one H200.", "dielectric-dependent r²SCAN hybrid single point of the perfect supercell, with a search for lower electronic states, in the DFT code (288 atoms): 61 s on one H200.", "r²SCAN relaxations of a clean dipole's atoms and cell, in the DFT code (288 atoms): 53 s on one H100."]}